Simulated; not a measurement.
{"subject": "a clean grain boundary", "material": "RhAl (CsCl type)", "boundary": "Σ9 (552)/(-1-12)[1-10] asymmetric tilt boundary", "method": "Plane-wave PAW DFT in our DFT code, at 0 K, without vibrations or spin–orbit coupling. The cell is a periodic bicrystal of 126 atoms, with two equivalent boundaries about 13 Å apart. r²SCAN relaxed its atoms (to 0.01 eV/Å, from a shaken start in place of the program's test for saddles) and its third vector, with the other two held at r²SCAN's bulk lattice. The boundary's energy is the bicrystal's excess over the perfect crystal, on the same k-points in the plane. The work of separation is the energy to part one boundary into two faces in the same repeat, so it has no plastic work and no larger reconstruction. The faces are as the cut leaves them, and may keep part of the boundary. r²SCAN relaxed the faces on a coarser mesh, and their energy is on the bicrystal's. The values in PBEsol and RPBE are single points on r²SCAN's structures, scaled evenly to each method's own bulk volume. The bicrystal's mesh has 56 k-points, a Gaussian smearing of 0.15 eV is extrapolated to none, and the smooth cutoff's middle is 450 eV in r²SCAN, 450 eV in PBEsol and 450 eV in RPBE. The search for lower electronic states was on for these energies.", "search": "Potentials only proposed the structures. 314 trials, many with annealing, varied the grains' slide and the boundary's number of atoms, in repeats of up to 2 coincidence cells, at the crystal's own composition. Most ran on the learned potential NEP89, and the learned potential PET-MAD ranked the best. The first two searches, which were independent, ended on the same energy. r²SCAN relaxed 5 candidates, and this is the lowest that ended soundly, or the simplest within 0.003 J/m² plus 0.7% of it. The cut is the weakest that the potential found among 87 flat and wavy ones, with the two weakest compared in r²SCAN.", "lab_check": "Our energies of conducting compounds' boundaries have no lab check, as we found no usable measurement.", "our_tests": "These are of samples from all our crystals. Of 62 boundaries searched again, about three times as long and from other seeds, 4 fell by 3 to 5% in energy and no other by over 1%. In 30, grains 1.7 times as thick changed the energy by 1.3% on average (at most 6.5%), and the excess volume by 0.03 Å (10% of its mean). Relaxing 13 again, with no symmetry and the program's own tolerances and test for saddles, left 12 within 0.5%, while one grain of the other transformed. On six, VASP's r²SCAN was within 3% of our DFT code's in the work of separation, and in the energy within 4%, or 0.003 J/m² for a twin of 0.02.", "doubts": ["Its work of separation is an upper bound, as a larger repeat or a further search may find a weaker cut."], "geometry": {"disorientation_deg": 38.9, "lower_grain's_directions": {"x": "[1-10]", "y": "[11-5]"}, "r²SCAN_lattice_constants_A": [2.979, 2.979, 2.979], "in_series": ["the misorientation of the (114) twin, on other planes through [1-10], at 54.7° (the plane's inclination to (114))"]}, "boundary_energy_J_m2": {"r²SCAN": 1.681, "PBEsol": 1.643, "RPBE": 1.423}, "work_of_separation_J_m2": {"r²SCAN": 2.92, "PBEsol": 3.12, "RPBE": 2.36}, "agreement": "The methods agree on the sign of the boundary's energy, and span 15% of r²SCAN's value. The methods agree on the sign of the work of separation, and span 26% of r²SCAN's value.", "r²SCAN_form": {"about": "A bond joins unlike atoms within 3.22 Å, so any between like atoms go uncounted. An atom is disturbed if its nearest shells, of twelve or more atoms, lie, as a root mean square, over a tenth of the shortest bond from their places in either grain. A hole's radius is the distance from its middle to the nearest nucleus. Counts are for one boundary.", "excess_volume_A3_per_A2": 0.46, "repeat_in_coincidence_cells": 1, "repeat's_area_A2": 65.2, "the_boundary's_plane_is": "no mirror or glide plane", "disturbed_atoms_per_nm2": 33.7, "net_bonds_missing_per_nm2": 12.3, "bonds_cut_in_separation_per_nm2": 24.5, "shortest_distances_A": {"bicrystal": {"Al–Al": 2.63, "Al–Rh": 2.29, "Rh–Rh": 2.75}, "bulk": {"Al–Al": 2.98, "Al–Rh": 2.58, "Rh–Rh": 2.98}}, "roomiest_hole's_radius_A": {"bicrystal": 2.12, "bulk": 1.67}}, "r²SCAN_sites": {"about": "The 12 most disturbed of the boundary's unlike sites, and then the bulk's.", "columns": ["element", "height_over_the_boundary_A", "in_each_repeat", "bonds", "shortest_bond_A", "mean_bond_A", "voronoi_volume_A3", "bader_charge_e"], "rows": [["Al", 0.61, 1, 7, 2.55, 2.71, 15.0, 1.71], ["Rh", 0.69, 1, 7, 2.49, 2.61, 14.3, -2.07], ["Al", 0.91, 1, 6, 2.31, 2.47, 13.1, 2.07], ["Al", 0.09, 1, 9, 2.63, 2.8, 16.7, 1.76], ["Rh", 0.96, 1, 6, 2.29, 2.47, 13.2, -2.24], ["Al", -1.08, 1, 8, 2.6, 2.74, 16.1, 1.81], ["Rh", -0.01, 1, 9, 2.58, 2.78, 16.2, -1.45], ["Rh", -1.34, 1, 8, 2.58, 2.69, 15.8, -1.75], ["Rh", -1.34, 1, 7, 2.31, 2.52, 12.9, -2.51], ["Al", -1.28, 1, 7, 2.29, 2.53, 13.0, 2.04], ["Rh", -1.96, 1, 7, 2.51, 2.58, 13.6, -2.24], ["Rh", -0.65, 1, 7, 2.47, 2.61, 14.6, -1.83], ["Rh", "bulk", null, 8, 2.58, 2.58, 13.2, -2.15], ["Al", "bulk", null, 8, 2.58, 2.58, 13.2, 2.15]]}, "r²SCAN_other_forms": [{"repeat_in_coincidence_cells": 1, "boundary_energy_J_m2": 1.749, "excess_volume_A3_per_A2": 0.49}, {"repeat_in_coincidence_cells": 2, "boundary_energy_J_m2": 1.756, "excess_volume_A3_per_A2": 0.48}], "r²SCAN_structure": {"about": "The relaxed bicrystal, in Cartesian Å. One boundary lies at z = 13.23, and the other at about -1.", "cell": [[4.212, 0.0, 0.0], [0.0, 15.477, 0.0], [2.106, 2.421, 26.454]], "atoms": ["Al 2.11 4.42 0.05", "Al 4.21 13.79 0.25", "Rh 2.11 12.27 0.31", "Rh 4.21 5.92 0.31", "Al 4.21 10.81 0.82", "Rh 4.21 3.17 0.93", "Al 2.11 1.77 1.13", "Rh 2.11 9.43 1.15", "Al 4.21 8.03 1.59", "Rh 4.21 0.34 1.66", "Al 2.11 14.34 1.99", "Rh 2.11 6.59 2.12", "Rh 4.21 12.87 2.48", "Al 4.21 5.11 2.59", "Al 2.11 11.46 2.76", "Rh 2.11 3.72 2.93", "Rh 4.21 10.01 3.24", "Al 4.21 2.30 3.28", "Al 2.11 8.58 3.61", "Rh 2.11 0.86 3.68", "Al 4.21 14.92 4.04", "Rh 4.21 7.17 4.11", "Rh 2.11 13.47 4.46", "Al 2.11 5.73 4.51", "Al 4.21 12.03 4.86", "Rh 4.21 4.30 4.96", "Rh 2.11 10.60 5.24", "Al 2.11 2.86 5.31", "Al 4.21 9.16 5.67", "Rh 4.21 1.43 5.72", "Al 2.11 15.48 6.10", "Rh 2.11 7.74 6.10", "Rh 4.21 14.05 6.48", "Al 4.21 6.32 6.53", "Al 2.11 12.62 6.89", "Rh 2.11 4.88 6.96", "Rh 4.21 11.18 7.24", "Al 4.21 3.44 7.34", "Al 2.11 9.75 7.69", "Rh 2.11 2.01 7.74", "Rh 4.21 8.31 8.09", "Al 4.21 16.04 8.16", "Rh 2.11 14.62 8.52", "Al 2.11 6.89 8.59", "Al 4.21 13.18 8.92", "Rh 4.21 5.46 8.96", "Rh 2.11 11.76 9.27", "Al 2.11 4.02 9.44", "Al 4.21 10.36 9.61", "Rh 4.21 2.61 9.72", "Rh 2.11 8.89 10.08", "Al 2.11 1.14 10.21", "Rh 4.21 15.14 10.54", "Al 4.21 7.45 10.61", "Rh 2.11 6.05 11.05", "Al 2.11 13.70 11.07", "Rh 4.21 12.31 11.27", "Al 4.21 4.67 11.38", "Rh 4.21 9.55 11.89", "Rh 2.11 3.21 11.89", "Al 4.21 1.69 11.95", "Al 2.11 11.06 12.15", "Al 2.11 8.10 12.54", "Rh 2.11 15.65 12.58", "Rh 4.21 6.62 13.21", "Al 4.21 14.13 13.31", "Al 4.21 3.73 13.84", "Rh 4.21 11.57 13.91", "Al 4.21 9.03 14.13", "Rh 4.21 16.68 14.19", "Al 2.11 5.54 14.79", "Rh 2.11 13.35 15.01", "Al 2.11 10.76 15.04", "Rh 2.11 3.00 15.07", "Rh 2.11 8.05 15.10", "Al 2.11 15.84 15.12", "Rh 4.21 4.74 16.18", "Al 4.21 12.47 16.23", "Al 4.21 7.22 16.25", "Rh 4.21 9.85 16.37", "Rh 4.21 14.97 16.38", "Al 4.21 2.16 16.38", "Al 2.11 3.83 17.44", "Al 2.11 14.10 17.46", "Rh 2.11 6.37 17.47", "Al 2.11 8.95 17.51", "Rh 2.11 11.55 17.52", "Rh 2.11 16.72 17.54", "Al 4.21 5.51 18.68", "Rh 4.21 8.09 18.72", "Al 4.21 15.82 18.72", "Rh 4.21 2.96 18.74", "Rh 4.21 13.24 18.75", "Al 4.21 10.70 18.76", "Al 2.11 7.20 19.89", "Rh 2.11 4.66 19.91", "Rh 2.11 14.94 19.91", "Al 2.11 2.08 19.93", "Rh 2.11 9.81 19.94", "Al 2.11 12.39 19.97", "Rh 4.21 16.66 21.12", "Rh 4.21 6.35 21.14", "Al 4.21 8.94 21.15", "Rh 4.21 11.53 21.18", "Al 4.21 3.80 21.20", "Al 4.21 14.07 21.22", "Al 2.11 15.74 22.27", "Rh 2.11 2.93 22.27", "Rh 2.11 8.05 22.28", "Al 2.11 10.68 22.41", "Al 2.11 5.43 22.42", "Rh 2.11 13.16 22.47", "Al 4.21 17.54 23.54", "Rh 4.21 9.84 23.56", "Rh 4.21 14.90 23.58", "Al 4.21 7.13 23.61", "Rh 4.21 4.55 23.64", "Al 4.21 12.35 23.87", "Rh 2.11 16.69 24.47", "Al 2.11 8.87 24.52", "Rh 2.11 6.33 24.74", "Al 2.11 14.17 24.81", "Al 2.11 3.77 25.34", "Rh 2.11 11.28 25.44", "Rh 4.21 17.72 26.07", "Al 4.21 9.80 26.11"]}, "run_times": ["search for the boundary's low forms, on the learned potential NEP89 (in LAMMPS) and the learned potential PET-MAD, 2 runs: 495 to 590 s each on 16 vCPUs (AMD EPYC).", "r²SCAN relaxation of the bulk, in our DFT code (2 atoms): 17 s on 16 vCPUs (AMD EPYC).", "r²SCAN relaxation of one form of the boundary, with single points of it and of the perfect crystal, in our DFT code, 2 runs (126 atoms): 636 to 715 s each on 16 vCPUs (Intel Xeon).", "r²SCAN relaxation of one form of the boundary, with single points of it and of the perfect crystal, in our DFT code, 3 runs (130 to 260 atoms): 352 to 1,007 s each on 32 vCPUs (AMD EPYC, Intel Xeon).", "r²SCAN single points of the bicrystal and the perfect crystal, in our DFT code, 3 runs (126 to 260 atoms): 1,443 to 2,729 s each on 32 vCPUs (AMD EPYC, Intel Xeon).", "search for the weakest cut, on the learned potential PET-MAD (126 atoms): 116 s on 16 vCPUs (AMD EPYC).", "r²SCAN relaxation and single point of the cleaved cell, in our DFT code, 2 runs (126 atoms): 938 to 1,108 s each on 32 vCPUs (AMD EPYC).", "PBEsol relaxation of the bulk, in our DFT code (2 atoms): 13 s on 16 vCPUs (AMD EPYC).", "PBEsol single points of the bicrystal and the perfect crystal, in our DFT code (126 atoms): 4,111 s on 16 vCPUs (Intel Xeon).", "PBEsol single point of the cleaved cell, in our DFT code (126 atoms): 181 s on 32 vCPUs (AMD EPYC).", "RPBE relaxation of the bulk, in our DFT code (2 atoms): 14 s on 16 vCPUs (AMD EPYC).", "RPBE single points of the bicrystal and the perfect crystal, in our DFT code (126 atoms): 2,318 s on 16 vCPUs (AMD EPYC).", "RPBE single point of the cleaved cell, in our DFT code (126 atoms): 272 s on 32 vCPUs (Intel Xeon)."]}